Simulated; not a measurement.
{"series": "Adsorption of the fluorocarbons on Mo(110), with half a layer of O in threefold hollows (2×1)", "what_changes": "the carbon frame", "about": "These values are gathered from the members' own records, and the series may have further members that aren't given here. A pair of members is compared in the methods that have both. The methods disagree on it if two put it in opposite orders, each by more than any stated margin, and it's otherwise too close to tell if one is within that margin. Signs are counted likewise. A percentage is null where the mean size is within the margin. Agreement between methods doesn't show that they're right.", "quantities": [{"quantity": "adsorption energy, in eV", "methods_and_checks": ["Plane-wave PAW DFT, with one adsorbate in a periodic slab's cell. A learned potential proposed the poses, r²SCAN+rVV10 relaxed the best, and the other functionals took its lowest structure, which they relaxed again on metals and left as it was elsewhere, so another form may be lower in them. Each value is for the lowest structure found in which the adsorbate stays whole, counted from the clean slab and the free adsorbate, and is negative for binding. A member that reacted in every start, or in effect in its lowest structure, is missing. Reactions weren't searched for and no barrier was calculated, so a member with no remark on a lower product may be only metastable too. Members can also differ in their cell, as each one's coverage shows, and unlike surfaces in their slab's thickness and in how fully they're ended."], "members": [{"member": "CF4", "note": "0.9 per nm²; no bond to the surface; its class is unchecked against measurements", "r²SCAN+rVV10": -0.27, "rev-vdW-DF2": -0.18, "vdW-DF2": -0.21}, {"member": "C4F6", "note": "0.9 per nm²; C bonded to the surface's Mo at 2.23 Å, with 4 Mo–O bonds of the slab opened; its class is unchecked against measurements", "r²SCAN+rVV10": -1.26, "rev-vdW-DF2": -0.84, "vdW-DF2": -0.53}, {"member": "C4F8", "note": "0.9 per nm²; no bond to the surface; its class is unchecked against measurements", "r²SCAN+rVV10": -0.49, "rev-vdW-DF2": -0.33, "vdW-DF2": -0.38}], "agreement": {"margin": 0.05, "all methods": {"on_each_member's_sign": {"agree": 3, "disagree": 0}, "on_each_pair's_order": {"agree": 3, "disagree": 0}}, "rev-vdW-DF2 against r²SCAN+rVV10": {"on_each_member's_sign": {"agree": 3, "disagree": 0}, "on_each_pair's_order": {"agree": 3, "disagree": 0}, "mean_difference": 0.223, "mean_absolute_difference_as_percent_of_the_mean_size": 33.2, "mean_absolute_difference_in_changes_between_members_as_percent_of_their_mean_size": 33.3}, "vdW-DF2 against r²SCAN+rVV10": {"on_each_member's_sign": {"agree": 3, "disagree": 0}, "on_each_pair's_order": {"agree": 3, "disagree": 0}, "mean_difference": 0.3, "mean_absolute_difference_as_percent_of_the_mean_size": 44.6, "mean_absolute_difference_in_changes_between_members_as_percent_of_their_mean_size": 67.7}}}]}